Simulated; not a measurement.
{"series": "Wet etching by HO₂⁻, as an oxidant, with 3 further water molecules: M(OH)₂(H₂O)–PH₂", "what_changes": "the element M", "about": "These values are gathered from the members' own records, and the series may have further members that aren't given here. A pair of members is compared in the methods that have both. The methods disagree on it if two put it in opposite orders, each by more than any stated margin, and it's otherwise too close to tell if one is within that margin. Signs are counted likewise. A percentage is null where the mean size is within the margin. Agreement between methods doesn't show that they're right.", "quantities": [{"quantity": "the free-energy barrier at 25 °C, in kJ/mol, as the largest rise from the separate reactants, their complex or an intermediate", "methods_and_checks": ["Each cluster is a free molecule, whose name gives the bond that breaks after a dash, or as atoms 1 and 2 of its SMILES, and one step's rate isn't a film's etch rate. The functionals' values are def2-TZVPD single points by PySCF 2.15.1, in SMD water unless another continuum is named, on B3LYP-D4's structures, which a learned potential proposed, and with B3LYP-D4's vibrations. Any CCSD(T) is Psi4 1.11's DLPNO, with MP2's correction to the basis limit and ωB97M-V's solvation. The separate reactants are the cluster alone, and the etchant with its waters, each at 1 mol/L but for water, which is pure. Every method's barrier is along the path whose top is the lowest found by ωB97M-V, though it may start from a minimum beside that path, and every method's highest free energy is on that same path, which needn't be the lowest by the other methods. These calculations missed their check against measurements. ωB97M-V's barriers are 13 kJ/mol (17%) off on average for molecules in water, and order 49 of 53 clearly different pairs rightly, but its differences are about as far off as the measured ones are large. Against films' etch rates it's 27 kJ/mol (30%) off for Si, Ge and their compounds, and 44 (54%) too low for metals' oxides. It orders only 24 of 35 clear pairs of films rightly, and wrongly makes nitride faster than silica in dilute HF, and Ge slower than Si in H₂O₂.", "A metal starts with at most four neighbours here, fewer than it has in many solids, and so may react far more easily than its film. Its levels include its uptake of water, which is taken to be fast, so they aren't like for like with a nonmetal's. It can take up only the case's own few waters, which it shares with any second metal, so it may still have too few.", "In our oxidations by peroxides, ωB97M-V is on average 14 kJ/mol (about 12% of the barrier) above CCSD(T) at 100 highest saddles whose O–O is over 1.7 Å, by up to 49, but on average level with it at 292 shorter ones. So a barrier with a long O–O is probably too high, and its choice between two mechanisms with unlike O–O lengths is unreliable.", "The products' complex is the lowest oxidised form that was found, which may lie further steps beyond the last saddle."], "members": [{"member": "Ga(OH)₂(H₂O)–PH₂", "note": "Oxidation in several steps.", "ωB97M-V": 112.1, "PBE0-D3(BJ)": 94.6, "r²SCAN-D4": 63.9, "LC-ωPBE-D3(BJ)": 129.0, "ωB97M-V in C-PCM": 122.6}, {"member": "In(OH)₂(H₂O)–PH₂", "note": "Oxidation in several steps. Its record lists a doubt.", "ωB97M-V": 115.3, "PBE0-D3(BJ)": 94.3, "r²SCAN-D4": 64.4, "LC-ωPBE-D3(BJ)": 131.5, "ωB97M-V in C-PCM": 120.0}], "agreement": {"margin": 4.0, "all methods": {"on_each_member's_sign": {"agree": 2, "disagree": 0}, "on_each_pair's_order": {"agree": 0, "disagree": 0, "too_close_to_tell": 1}}, "PBE0-D3(BJ) against ωB97M-V": {"on_each_member's_sign": {"agree": 2, "disagree": 0}, "on_each_pair's_order": {"agree": 0, "disagree": 0, "too_close_to_tell": 1}, "mean_difference": -19.2, "mean_absolute_difference_as_percent_of_the_mean_size": 16.9, "mean_absolute_difference_in_changes_between_members_as_percent_of_their_mean_size": null}, "r²SCAN-D4 against ωB97M-V": {"on_each_member's_sign": {"agree": 2, "disagree": 0}, "on_each_pair's_order": {"agree": 0, "disagree": 0, "too_close_to_tell": 1}, "mean_difference": -49.5, "mean_absolute_difference_as_percent_of_the_mean_size": 43.6, "mean_absolute_difference_in_changes_between_members_as_percent_of_their_mean_size": null}, "LC-ωPBE-D3(BJ) against ωB97M-V": {"on_each_member's_sign": {"agree": 2, "disagree": 0}, "on_each_pair's_order": {"agree": 0, "disagree": 0, "too_close_to_tell": 1}, "mean_difference": 16.6, "mean_absolute_difference_as_percent_of_the_mean_size": 14.6, "mean_absolute_difference_in_changes_between_members_as_percent_of_their_mean_size": null}, "ωB97M-V in C-PCM against ωB97M-V": {"on_each_member's_sign": {"agree": 2, "disagree": 0}, "on_each_pair's_order": {"agree": 0, "disagree": 0, "too_close_to_tell": 1}, "mean_difference": 7.6, "mean_absolute_difference_as_percent_of_the_mean_size": 6.7, "mean_absolute_difference_in_changes_between_members_as_percent_of_their_mean_size": null}}}, {"quantity": "the path's highest free energy above the separate reactants at 25 °C, in kJ/mol", "methods_and_checks": ["Each cluster is a free molecule, whose name gives the bond that breaks after a dash, or as atoms 1 and 2 of its SMILES, and one step's rate isn't a film's etch rate. The functionals' values are def2-TZVPD single points by PySCF 2.15.1, in SMD water unless another continuum is named, on B3LYP-D4's structures, which a learned potential proposed, and with B3LYP-D4's vibrations. Any CCSD(T) is Psi4 1.11's DLPNO, with MP2's correction to the basis limit and ωB97M-V's solvation. The separate reactants are the cluster alone, and the etchant with its waters, each at 1 mol/L but for water, which is pure. Every method's barrier is along the path whose top is the lowest found by ωB97M-V, though it may start from a minimum beside that path, and every method's highest free energy is on that same path, which needn't be the lowest by the other methods. These calculations missed their check against measurements. ωB97M-V's barriers are 13 kJ/mol (17%) off on average for molecules in water, and order 49 of 53 clearly different pairs rightly, but its differences are about as far off as the measured ones are large. Against films' etch rates it's 27 kJ/mol (30%) off for Si, Ge and their compounds, and 44 (54%) too low for metals' oxides. It orders only 24 of 35 clear pairs of films rightly, and wrongly makes nitride faster than silica in dilute HF, and Ge slower than Si in H₂O₂.", "A metal starts with at most four neighbours here, fewer than it has in many solids, and so may react far more easily than its film. Its levels include its uptake of water, which is taken to be fast, so they aren't like for like with a nonmetal's. It can take up only the case's own few waters, which it shares with any second metal, so it may still have too few.", "In our oxidations by peroxides, ωB97M-V is on average 14 kJ/mol (about 12% of the barrier) above CCSD(T) at 100 highest saddles whose O–O is over 1.7 Å, by up to 49, but on average level with it at 292 shorter ones. So a barrier with a long O–O is probably too high, and its choice between two mechanisms with unlike O–O lengths is unreliable.", "The products' complex is the lowest oxidised form that was found, which may lie further steps beyond the last saddle."], "members": [{"member": "Ga(OH)₂(H₂O)–PH₂", "ωB97M-V": 74.5, "PBE0-D3(BJ)": 50.9, "r²SCAN-D4": 17.0, "LC-ωPBE-D3(BJ)": 93.4, "ωB97M-V in C-PCM": 63.0}, {"member": "In(OH)₂(H₂O)–PH₂", "ωB97M-V": 92.5, "PBE0-D3(BJ)": 66.4, "r²SCAN-D4": 33.1, "LC-ωPBE-D3(BJ)": 111.7, "ωB97M-V in C-PCM": 73.0}], "agreement": {"margin": 4.0, "all methods": {"on_each_member's_sign": {"agree": 2, "disagree": 0}, "on_each_pair's_order": {"agree": 1, "disagree": 0}}, "PBE0-D3(BJ) against ωB97M-V": {"on_each_member's_sign": {"agree": 2, "disagree": 0}, "on_each_pair's_order": {"agree": 1, "disagree": 0}, "mean_difference": -24.8, "mean_absolute_difference_as_percent_of_the_mean_size": 29.8, "mean_absolute_difference_in_changes_between_members_as_percent_of_their_mean_size": 13.9}, "r²SCAN-D4 against ωB97M-V": {"on_each_member's_sign": {"agree": 2, "disagree": 0}, "on_each_pair's_order": {"agree": 1, "disagree": 0}, "mean_difference": -58.5, "mean_absolute_difference_as_percent_of_the_mean_size": 70.0, "mean_absolute_difference_in_changes_between_members_as_percent_of_their_mean_size": 10.6}, "LC-ωPBE-D3(BJ) against ωB97M-V": {"on_each_member's_sign": {"agree": 2, "disagree": 0}, "on_each_pair's_order": {"agree": 1, "disagree": 0}, "mean_difference": 19.1, "mean_absolute_difference_as_percent_of_the_mean_size": 22.8, "mean_absolute_difference_in_changes_between_members_as_percent_of_their_mean_size": 1.7}, "ωB97M-V in C-PCM against ωB97M-V": {"on_each_member's_sign": {"agree": 2, "disagree": 0}, "on_each_pair's_order": {"agree": 1, "disagree": 0}, "mean_difference": -15.5, "mean_absolute_difference_as_percent_of_the_mean_size": 18.6, "mean_absolute_difference_in_changes_between_members_as_percent_of_their_mean_size": 44.4}}}]}